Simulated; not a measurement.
{"material": "I4₁/amd ScPO₄(110) on R-3 MgTiO₃(01-12)", "family": "junctions of semiconductors and insulators", "design": {"substrate": "MgTiO3", "film": "ScPO4", "fit": 1}, "method": "One abrupt interface between two stoichiometric slabs in vacuum, at 0 K, with the film strained to the substrate. Indices are on the axes of each space group's standard setting. Each crystal was relaxed beforehand in r²SCAN+rVV10 in VASP. The learned potential PET-MAD ranked its faces and endings, and with D3 chose the arrangement, and but for magnetic metals and some other magnets set the film's thinning and inner displacements and each slab's far face, which DFT holds as they are. r²SCAN+rVV10 in our DFT code (PAW, 480 eV, dipole correction) relaxed up to 6 Å on each side of the interface, and the same atoms of each slab alone, for up to three pairs of endings. The values are those of the pair with the highest work of separation less the cost of its two cuts, which is the potential's less what the bare slabs gain in DFT. Band edges are those of the unstrained bulk crystals in HSE06, plus any spin–orbit shift from r²SCAN in VASP, lined up by the atoms' potentials in each slab's middle, and followed to the interface along any field there.", "check_against_measurements": {"summary": "The valence offsets were compared with published measurements on 103 pairs, whatever face was measured, and the conduction offsets on 40, many of them derived from measured gaps. They were 0.91 and 0.93 eV off (root mean square). Half of the valence offsets were within 0.38 eV, but 19 missed by over 1 eV, and the worst by 3.9 eV. Sorted afterwards, those with a face that is said to be made neutral by a partly filled plane, or with a warning of a field, did no better than predicting no change, and those with a gap of over 6 eV were about 1.2 eV off. The work and the dipole are unchecked. About a fifth of the library was added after this comparison: most of its magnets, ordered alloys and semimetals, every crystal of over 24 atoms, and those with Pr, Nd or a noble gas.", "properties": {"valence offset": {"bar": "missed, with a mean error in a change of 0.92 eV, against a bar of 0.35 and 1.76 for predicting no change", "least_change_taken_as_resolved": "0.95 eV"}, "conduction offset": {"bar": "missed, with a mean error in a change of 0.70 eV, against a bar of 0.35 and 1.42 for predicting no change", "least_change_taken_as_resolved": "0.95 eV"}}}, "known_limit": "Our DFT code often warns that a k-mesh, which is shifted off Γ, lacks the crystal's symmetry. For 107 bulk crystals with that warning, the HSE06 gaps were within 0.1 eV of VASP's. Its effect on the slabs is untested.", "warnings": ["Nothing tests how far the two crystals would react in time, or whether this interface could be grown. Other faces, endings or oxygen contents can give very different values."], "substrate": {"formula": "MgTiO3", "space_group": "R-3", "lattice_lengths_A": [5.045, 5.045, 13.805], "face": "(01-12)", "cells_in_the_ending": 1, "outer_planes_before_relaxing": "O₂, MgTi at 0.4 Å, O₂ at 1.2 Å, MgTiO at 2.1 Å", "on_the_relaxed_bare_face": "each element's outermost atom lies at a depth of 0.0 Å for O, 0.4 Å for Mg and 0.5 Å for Ti", "hse06_gap_eV": 5.27, "r2scan_rvv10_gap_without_spin_orbit_coupling_eV": 4.02, "spin_orbit_coupling_included": false, "bare_ionisation_energy_eV": 7.64, "bare_electron_affinity_eV": 2.37}, "film": {"formula": "ScPO4", "space_group": "I4_1/amd", "lattice_lengths_A": [6.562, 6.562, 5.797], "face": "(110)", "cells_in_the_ending": 1, "outer_planes_before_relaxing": "O₂, ScP at 0.8 Å, O₂ at 1.7 Å, O₂ at 2.3 Å", "on_the_relaxed_bare_face": "each element's outermost atom lies at a depth of 0.0 Å for O, 0.8 Å for P and 1.0 Å for Sc", "note": "The lattice lengths are the unstrained crystal's, and the bare levels the strained film's.", "hse06_gap_eV": 6.71, "r2scan_rvv10_gap_without_spin_orbit_coupling_eV": 5.22, "spin_orbit_coupling_included": false, "bare_ionisation_energy_eV": 9.35, "bare_electron_affinity_eV": 2.64}, "fit": "2 cells of ScPO₄(110) on 2 of MgTiO₃(01-12), with [1-1-1] along [01-1-1], in 54.9 Å² and 196 atoms; the film is strained by +4.9% and −2.6% in the plane and −1.0% along its normal", "values": {"valence_offset_eV": -0.62, "conduction_offset_eV": 0.82, "work_of_separation_J_per_m2": 0.78, "shortest_distance_across_A": 2.02, "interface_dipole_eV": 1.09, "alignment": "straddling (type I), with the lower conduction edge in MgTiO₃ and the higher valence edge in MgTiO₃"}, "standard_errors": {}, "definitions": {"valence_offset_eV": "The film's valence edge less the substrate's.", "conduction_offset_eV": "The film's conduction edge less the substrate's.", "work_of_separation_J_per_m2": "The energy to part the interface into two relaxed slabs, with the film still strained.", "shortest_distance_across_A": "The shortest distance between an atom of the substrate and one of the film.", "interface_dipole_eV": "How far joining raises the film's levels against the substrate's, from where a common vacuum level puts them."}, "search": ["the learned potential PET-MAD, with D3's dispersion, relaxed 32 placings, and has a work of separation of 0.86 J/m² for this one", "MgTiO₃ ends, before relaxing and in one cell of its face, in O₂, MgTi at 0.4 Å, O₂ at 1.2 Å, MgTiO at 2.1 Å", "ScPO₄ ends, before relaxing and in one cell of its face, in O₂, ScP at 0.8 Å, O₂ at 1.7 Å, O₂ at 2.3 Å"], "other_endings": [], "bonding": "shortest distance across 2.02 Å (O–Mg, the film's atom first); contacts within 1.17 times their covalent radii and 0.7 Å of both atoms' shortest: O–Mg 1.8 per nm² at 2.02 Å, O–Ti 1.8 per nm² at 2.04 Å, Sc–O 1.8 per nm² at 2.06 Å", "structure": {"cell_A": [[0.0, 5.446, 0.0], [-10.089, 0.0, 0.0], [0.0, 0.0, 50.4]], "symbols": "O O Ti Mg O O Mg Ti O O O O Ti Mg O O Mg Ti O O O O Ti Mg O O Mg Ti O O O O Ti Mg O O Mg Ti O O O O Ti Mg O O Mg Ti O O O O Ti Mg O O Mg Ti O O O O Ti Mg O O Mg Ti O O O O Ti Mg O O Mg Ti O O O O Ti Mg O O Mg Ti O O O O Ti Mg O O Mg Ti O O O O Sc P O O O O Sc P O O O O Sc P O O O O Sc P O O O O Sc P O O O O Sc P O O O O Sc P O O O O Sc P O O O O Sc P O O O O Sc P O O O O Sc P O O O O Sc P O O O O Sc P O O O O Sc P O O O O Sc P O O O O Sc P O O", "substrate_atoms": 100, "positions_from_the_learned_potential_A": [[-0.71, 3.89, 6.87], [-1.61, 1.09, 7.0], [-5.23, 0.08, 7.4], [-2.39, 2.95, 7.3], [-3.98, 1.64, 7.87], [-3.46, 4.52, 8.02], [-4.98, 3.15, 8.76], [-2.63, 0.56, 8.75], [-0.84, 5.25, 9.12], [-1.81, 2.48, 9.24], [-3.24, 0.66, 10.5], [-4.2, 3.35, 10.64], [-2.51, 2.6, 10.94], [-0.0, 5.29, 10.96], [-1.53, 4.0, 11.68], [-0.98, 1.43, 11.76], [-2.52, 0.13, 12.49], [-0.0, 2.84, 12.49], [-3.36, 2.08, 12.78], [-4.35, 4.78, 12.9], [-0.7, 2.99, 14.22], [-1.68, 0.24, 14.34], [-5.04, 4.92, 14.63], [-2.52, 2.19, 14.63], [-4.06, 0.89, 15.36], [-3.51, 3.77, 15.45], [-5.04, 2.47, 16.18], [-2.52, 5.18, 16.19], [-0.84, 4.41, 16.47], [-1.83, 1.67, 16.59], [-3.22, 5.33, 17.91], [-4.2, 2.58, 18.03], [-2.52, 1.81, 18.32], [-0.0, 4.52, 18.32], [-1.54, 3.22, 19.04], [-0.99, 0.67, 19.14], [-2.52, 4.81, 19.88], [-0.02, 2.09, 19.89], [-3.36, 1.3, 20.16], [-4.35, 3.96, 20.29], [-0.67, 2.21, 21.6], [-1.66, 4.86, 21.71], [-4.9, 4.02, 22.08], [-2.53, 1.5, 22.02], [-4.09, 0.08, 22.79], [-3.56, 2.99, 22.88], [-5.18, 1.58, 23.46], [-2.37, 4.66, 23.58], [-0.87, 3.67, 23.88], [-1.84, 0.88, 23.84], [-5.75, 3.89, 6.87], [-6.65, 1.09, 7.0], [-0.19, 0.08, 7.4], [-7.44, 2.95, 7.3], [-9.03, 1.64, 7.87], [-8.5, 4.52, 8.02], [-10.02, 3.15, 8.76], [-7.67, 0.56, 8.75], [-5.89, 5.25, 9.12], [-6.85, 2.48, 9.24], [-8.28, 0.66, 10.5], [-9.24, 3.35, 10.64], [-7.55, 2.6, 10.94], [-5.05, 5.29, 10.96], [-6.58, 4.0, 11.68], [-6.03, 1.43, 11.76], [-7.57, 0.13, 12.49], [-5.04, 2.84, 12.49], [-8.41, 2.08, 12.78], [-9.39, 4.78, 12.9], [-5.74, 2.99, 14.22], [-6.73, 0.24, 14.34], [-10.09, 4.92, 14.63], [-7.57, 2.19, 14.63], [-9.11, 0.89, 15.36], [-8.55, 3.77, 15.45], [-10.09, 2.47, 16.18], [-7.57, 5.18, 16.19], [-5.89, 4.41, 16.47], [-6.87, 1.67, 16.59], [-8.26, 5.33, 17.91], [-9.25, 2.58, 18.03], [-7.57, 1.81, 18.32], [-5.04, 4.52, 18.32], [-6.59, 3.21, 19.04], [-6.04, 0.64, 19.12], [-7.55, 4.81, 19.88], [-5.05, 2.04, 19.87], [-8.43, 1.3, 20.14], [-9.37, 4.0, 20.33], [-5.79, 2.1, 21.53], [-6.72, 4.95, 21.78], [-10.04, 4.16, 22.08], [-7.7, 1.49, 21.97], [-9.07, 0.14, 22.86], [-8.6, 3.0, 22.94], [-0.08, 1.75, 23.65], [-7.38, 4.44, 23.44], [-6.0, 3.36, 23.63], [-6.63, 0.45, 24.43], [-7.61, 4.64, 43.53], [-0.15, 4.57, 43.52], [-6.4, 3.25, 42.48], [-8.92, 4.61, 42.74], [-8.62, 3.36, 41.84], [-9.22, 0.42, 41.85], [-6.79, 1.74, 41.13], [-0.97, 2.04, 41.14], [-8.92, 1.89, 40.36], [-6.4, 0.52, 40.28], [-7.68, 0.29, 39.46], [-0.08, 3.48, 39.46], [-0.08, 0.76, 38.87], [-7.68, 3.01, 38.87], [-8.93, 4.61, 38.01], [-6.4, 3.25, 38.04], [-0.95, 4.76, 37.19], [-6.8, 4.45, 37.19], [-9.32, 3.09, 36.56], [-8.52, 0.68, 36.56], [-6.4, 0.52, 35.74], [-8.92, 1.88, 35.71], [-0.12, 1.63, 34.89], [-7.64, 2.14, 34.89], [-7.64, 4.87, 34.26], [-0.12, 4.35, 34.26], [-6.4, 3.25, 33.42], [-8.92, 4.61, 33.45], [-8.52, 3.4, 32.6], [-9.33, 0.37, 32.6], [-6.8, 1.73, 31.96], [-0.96, 2.04, 31.96], [-8.92, 1.89, 31.14], [-6.4, 0.52, 31.12], [-7.69, 0.28, 30.3], [-0.09, 3.49, 30.28], [-0.08, 0.76, 29.64], [-7.69, 2.98, 29.68], [-8.89, 4.63, 28.83], [-6.4, 3.24, 28.86], [-0.95, 4.82, 27.9], [-6.83, 4.47, 28.05], [-9.4, 3.08, 27.49], [-8.5, 0.65, 27.25], [-6.43, 0.53, 26.49], [-8.86, 1.98, 26.54], [-0.02, 1.79, 25.66], [-7.59, 2.4, 25.86], [-2.56, 1.92, 43.53], [-5.2, 1.85, 43.52], [-1.36, 0.52, 42.48], [-3.88, 1.88, 42.74], [-3.57, 0.63, 41.84], [-4.18, 3.14, 41.85], [-1.74, 4.46, 41.13], [-6.02, 4.76, 41.14], [-3.88, 4.61, 40.36], [-1.36, 3.25, 40.28], [-2.64, 3.01, 39.46], [-5.12, 0.75, 39.46], [-5.13, 3.48, 38.87], [-2.63, 0.29, 38.87], [-3.88, 1.89, 38.01], [-1.36, 0.52, 38.04], [-6.0, 2.04, 37.19], [-1.76, 1.73, 37.19], [-4.28, 0.37, 36.56], [-3.48, 3.4, 36.56], [-1.36, 3.25, 35.74], [-3.88, 4.61, 35.71], [-5.16, 4.35, 34.89], [-2.6, 4.86, 34.89], [-2.6, 2.14, 34.26], [-5.16, 1.63, 34.26], [-1.36, 0.52, 33.42], [-3.88, 1.88, 33.45], [-3.48, 0.68, 32.6], [-4.28, 3.09, 32.6], [-1.76, 4.45, 31.96], [-6.0, 4.76, 31.96], [-3.88, 4.61, 31.14], [-1.36, 3.25, 31.12], [-2.64, 2.99, 30.3], [-5.13, 0.75, 30.28], [-5.14, 3.48, 29.71], [-2.63, 0.27, 29.63], [-3.9, 1.88, 28.83], [-1.36, 0.53, 28.81], [-5.96, 2.04, 28.01], [-1.76, 1.74, 27.97], [-4.16, 0.51, 27.13], [-3.41, 3.51, 27.59], [-1.33, 3.23, 26.64], [-3.96, 4.52, 26.57], [-5.29, 4.19, 25.98], [-2.77, 4.42, 25.55]], "relaxed_positions_A": [[-0.71, 3.89, 6.87], [-1.61, 1.09, 7.0], [-5.23, 0.08, 7.4], [-2.39, 2.95, 7.3], [-3.98, 1.64, 7.87], [-3.46, 4.52, 8.02], [-4.98, 3.15, 8.76], [-2.63, 0.56, 8.75], [-0.84, 5.25, 9.12], [-1.81, 2.48, 9.24], [-3.24, 0.66, 10.5], [-4.2, 3.35, 10.64], [-2.51, 2.6, 10.94], [-0.0, 5.29, 10.96], [-1.53, 4.0, 11.68], [-0.98, 1.43, 11.76], [-2.52, 0.13, 12.49], [0.0, 2.84, 12.49], [-3.36, 2.08, 12.78], [-4.35, 4.78, 12.9], [-0.7, 2.99, 14.22], [-1.68, 0.24, 14.34], [-5.04, 4.92, 14.63], [-2.52, 2.19, 14.63], [-4.06, 0.89, 15.36], [-3.51, 3.77, 15.45], [-5.04, 2.47, 16.18], [-2.52, 5.18, 16.19], [-0.84, 4.41, 16.47], [-1.83, 1.67, 16.59], [-3.22, 5.33, 17.91], [-4.2, 2.58, 18.03], [-2.52, 1.81, 18.32], [0.0, 4.52, 18.32], [-1.53, 3.22, 19.05], [-0.99, 0.67, 19.15], [-2.52, 4.8, 19.89], [-0.02, 2.08, 19.89], [-3.36, 1.3, 20.17], [-4.35, 3.97, 20.31], [-0.66, 2.22, 21.61], [-1.65, 4.86, 21.72], [-4.89, 4.03, 22.1], [-2.52, 1.52, 22.02], [-4.09, 0.09, 22.8], [-3.55, 2.99, 22.9], [-5.17, 1.58, 23.48], [-2.36, 4.66, 23.57], [-0.87, 3.67, 23.91], [-1.85, 0.89, 23.83], [-5.75, 3.89, 6.87], [-6.65, 1.09, 7.0], [-0.19, 0.08, 7.4], [-7.44, 2.95, 7.3], [-9.03, 1.64, 7.87], [-8.5, 4.52, 8.02], [-10.02, 3.15, 8.76], [-7.67, 0.56, 8.75], [-5.89, 5.25, 9.12], [-6.85, 2.48, 9.24], [-8.28, 0.66, 10.5], [-9.24, 3.35, 10.64], [-7.55, 2.6, 10.94], [-5.05, 5.29, 10.96], [-6.58, 4.0, 11.68], [-6.03, 1.43, 11.76], [-7.57, 0.13, 12.49], [-5.04, 2.84, 12.49], [-8.41, 2.08, 12.78], [-9.39, 4.78, 12.9], [-5.74, 2.99, 14.22], [-6.73, 0.24, 14.34], [-10.09, 4.92, 14.63], [-7.57, 2.19, 14.63], [-9.11, 0.89, 15.36], [-8.55, 3.77, 15.45], [-10.09, 2.47, 16.18], [-7.57, 5.18, 16.19], [-5.89, 4.41, 16.47], [-6.87, 1.67, 16.59], [-8.26, 5.33, 17.91], [-9.25, 2.58, 18.03], [-7.57, 1.81, 18.32], [-5.04, 4.52, 18.32], [-6.59, 3.21, 19.06], [-6.03, 0.64, 19.13], [-7.55, 4.81, 19.88], [-5.05, 2.04, 19.87], [-8.43, 1.29, 20.15], [-9.36, 4.01, 20.34], [-5.8, 2.1, 21.54], [-6.72, 4.94, 21.8], [-10.02, 4.15, 22.09], [-7.7, 1.49, 21.97], [-9.06, 0.14, 22.87], [-8.59, 3.0, 22.95], [-0.08, 1.74, 23.65], [-7.37, 4.44, 23.45], [-5.98, 3.36, 23.66], [-6.65, 0.45, 24.45], [-7.61, 4.65, 43.53], [-0.16, 4.58, 43.52], [-6.41, 3.26, 42.48], [-8.93, 4.62, 42.74], [-8.62, 3.36, 41.84], [-9.23, 0.43, 41.84], [-6.79, 1.75, 41.13], [-0.98, 2.04, 41.13], [-8.93, 1.9, 40.36], [-6.41, 0.53, 40.27], [-7.69, 0.3, 39.46], [-0.08, 3.49, 39.46], [-0.09, 0.77, 38.87], [-7.68, 3.02, 38.87], [-8.93, 4.62, 38.01], [-6.41, 3.26, 38.04], [-0.96, 4.77, 37.19], [-6.81, 4.46, 37.19], [-9.33, 3.1, 36.55], [-8.53, 0.69, 36.55], [-6.41, 0.53, 35.73], [-8.93, 1.89, 35.7], [-0.12, 1.64, 34.89], [-7.65, 2.15, 34.89], [-7.65, 4.88, 34.26], [-0.12, 4.36, 34.26], [-6.41, 3.26, 33.41], [-8.93, 4.62, 33.44], [-8.53, 3.41, 32.59], [-9.33, 0.38, 32.59], [-6.81, 1.74, 31.96], [-0.96, 2.05, 31.96], [-8.93, 1.9, 31.14], [-6.41, 0.53, 31.11], [-7.7, 0.29, 30.3], [-0.09, 3.5, 30.28], [-0.09, 0.78, 29.65], [-7.7, 2.98, 29.68], [-8.9, 4.64, 28.83], [-6.41, 3.25, 28.87], [-0.95, 4.83, 27.91], [-6.84, 4.49, 28.06], [-9.41, 3.1, 27.49], [-8.51, 0.66, 27.26], [-6.44, 0.53, 26.5], [-8.86, 2.0, 26.54], [-0.02, 1.8, 25.66], [-7.6, 2.42, 25.86], [-2.57, 1.93, 43.53], [-5.2, 1.86, 43.52], [-1.36, 0.53, 42.48], [-3.88, 1.89, 42.74], [-3.58, 0.64, 41.84], [-4.18, 3.15, 41.84], [-1.75, 4.47, 41.13], [-6.02, 4.77, 41.13], [-3.88, 4.62, 40.36], [-1.36, 3.26, 40.27], [-2.64, 3.02, 39.46], [-5.13, 0.76, 39.46], [-5.13, 3.49, 38.87], [-2.64, 0.3, 38.87], [-3.89, 1.9, 38.01], [-1.36, 0.53, 38.04], [-6.0, 2.05, 37.19], [-1.77, 1.74, 37.19], [-4.28, 0.38, 36.55], [-3.48, 3.41, 36.55], [-1.36, 3.26, 35.73], [-3.89, 4.62, 35.7], [-5.17, 4.36, 34.89], [-2.61, 4.87, 34.89], [-2.6, 2.15, 34.26], [-5.17, 1.63, 34.26], [-1.36, 0.53, 33.41], [-3.88, 1.89, 33.44], [-3.48, 0.69, 32.59], [-4.29, 3.1, 32.59], [-1.76, 4.46, 31.96], [-6.01, 4.77, 31.96], [-3.88, 4.62, 31.14], [-1.36, 3.25, 31.11], [-2.65, 3.0, 30.3], [-5.13, 0.76, 30.28], [-5.15, 3.49, 29.72], [-2.64, 0.28, 29.64], [-3.9, 1.9, 28.83], [-1.36, 0.54, 28.82], [-5.97, 2.05, 28.02], [-1.76, 1.76, 27.98], [-4.15, 0.53, 27.14], [-3.41, 3.52, 27.59], [-1.33, 3.24, 26.63], [-3.96, 4.54, 26.58], [-5.29, 4.21, 25.99], [-2.78, 4.44, 25.56]], "largest_force_eV_per_A": 0.016}, "run_times": ["structure search with the learned potential PET-MAD and D3 (196 atoms): 489 s on 16 vCPUs (AMD EPYC).", "r²SCAN+rVV10 potentials and edges of a bulk crystal in our DFT code, 2 runs (10 to 12 atoms): 5 s each on 16 vCPUs (AMD EPYC).", "HSE06 band edges of a bulk crystal in our DFT code, 2 runs (10 to 12 atoms): 7 to 14 s each on 16 vCPUs (AMD EPYC).", "r²SCAN+rVV10 relaxation of a slab in our DFT code, 3 runs (96 to 196 atoms): 86 to 359 s each on 16 vCPUs (AMD EPYC, Intel Xeon).", "r²SCAN+rVV10 single point of a slab in our DFT code, 3 runs (96 to 196 atoms): 28 to 153 s each on 16 vCPUs (AMD EPYC)."]}